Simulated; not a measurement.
{"formula": "Cs6Pb2O5", "space_group": "P-1", "property": "Bader charges", "method": {"name": "r²SCAN+rVV10, with Bader's analysis of the density", "program": "our DFT code", "known_error": "In our tests on over 100 crystals, our DFT code's and VASP's mean charges of an element differed by 0.01 e in the median, and by about 0.3 e at most, in perchlorates, where our DFT code's match a calculation with all the electrons."}, "notes": ["Sites are numbered by element in the order of the structure's list, and are given only where an element's atoms differ by 0.05 e or more.", "A Bader charge is not an oxidation state: in a salt it's usually smaller, and in an alloy it also counts how the atoms share the space.", "Our own script averages the atoms' charges, and gives any maximum of the density on a bond between two like atoms of a non-metal or metalloid to those atoms.", "The values leave out spin–orbit coupling.", "The remaining notes are on the crystal's structure and ground state.", "The gap in r²SCAN+rVV10 is typically 20 to 30% too narrow, by our tests."], "structure": {"cell": {"a": 6.958, "b": 7.963, "c": 13.578, "alpha": 76.66, "beta": 83.16, "gamma": 88.23}, "sites": [["Cs", "2i", 0.076, 0.4065, 0.1408], ["Cs", "2i", 0.1089, 0.9045, 0.122], ["Cs", "2i", 0.1959, 0.0492, 0.3773], ["Cs", "2i", 0.2055, 0.5393, 0.3776], ["Cs", "2i", 0.2992, 0.6987, 0.6207], ["Cs", "2i", 0.4003, 0.3806, 0.8974], ["Pb", "2i", 0.2638, 0.2048, 0.6418], ["Pb", "2i", 0.3865, 0.8718, 0.8503], ["O", "2i", 0.0594, 0.2402, 0.531], ["O", "2i", 0.1162, 0.3612, 0.7382], ["O", "2i", 0.1607, 0.9459, 0.7375], ["O", "2i", 0.2149, 0.6937, 0.9689], ["O", "2i", 0.4552, 0.3095, 0.2242]], "relaxed_in": "r²SCAN+rVV10", "starting_structure": "a guess, made by putting other elements into another crystal's structure, and relaxing or resizing it with learned potentials"}, "values": {"mean_charges_e": {"Cs": 0.78, "Pb": 0.95, "O": -1.32}, "charges_of_unlike_sites_e": {"O1": -1.33, "O2": -1.32, "O3": -1.27, "O4": -1.33, "O5": -1.33}, "mean_basin_volumes_Å3": {"Cs": 35.4, "Pb": 32.2, "O": 17.3}}, "ground_state": {"method": "r²SCAN+rVV10", "program": "our DFT code", "energy_above_hull_meV_per_atom": 0, "magnetic_order": "none"}, "run_times": {"this_property": ["Our DFT code, r²SCAN+rVV10 single point with Bader charges (26 atoms, 60 k-points): 64 s on 16 vCPUs (Intel Xeon)."]}}